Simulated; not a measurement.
{"property": "nucleation of a metal on a surface: a small cluster, flat against heaped", "metal": "Cu", "atoms": 6, "substrate": "W(110)", "series": ["Cu clusters on W(110), by the number of atoms", "Clusters of 6 atoms on W(110), by the metal", "Clusters of 6 Cu atoms, by the substrate"], "slab": "The slab was cut from the bulk crystal, and its lowest 48 atoms are held. Its cell has 96 atoms.", "method": "Plane-wave PAW DFT, with a dipole correction, a 3×3 k-mesh and 0.15 eV of Gaussian smearing, from which the energies are extrapolated to none. r²SCAN+rVV10 (cutoff 450 eV) chose the structures. RPBE (420 eV) and PBEsol (420 eV) relaxed those again wherever they give a value, with no wider search. Each of these has its own lattice constant. In the DFT code each final energy had a search for lower electronic states with collinear spins, which doesn't try every magnetic order. There is no spin–orbit, zero-point or thermal term, and no vibrations were calculated. The free atom is in each method's lowest state, which needn't be the real atom's.", "search": "The learned potentials PET-MAD-S v1.6.0 and PET-OMat-S v1.0.0 (with D3) relaxed 200 random, grown and altered starts, and any that split or came within 4.3 Å of its periodic image was dropped. r²SCAN+rVV10 at 450 eV on a 2×2 k-mesh shifted off Γ began to relax 20 of their low structures, and went on with 6, of which 3 had the full settings. A potential also chose some of the relaxations' steps, but every structure here ends on DFT's own forces (at most 0.06 eV/Å, or 0.08 in the other relaxed methods).", "definitions": "A cluster is heaped if an atom sits on top of others, or stands over 1.2 Å above one and clearly further from the slab, so an upright one counts. Any other is called flat, and can be tilted, puckered or even three-dimensional. Either may be a saddle. One under which a bond of the slab has parted counts apart, as reacted. Reactions, alloying and defects weren't searched for. But for their difference, the energies are of the lower of flat and heaped, and a positive binding is a gain.", "known_errors": "This method missed our own marks against measurements. In r²SCAN+rVV10, dimers' binding on metals had a median error of 47% (0.09 eV; always guessing the measured median gives 34%), too strong in 6 of 14, with the right sign in 10 of 11 changes over 0.1 eV. Lone atoms' binding, nearly all on metals, had a median error of 26% (0.53 eV; always guessing the measured median gives 15%), too strong in 21 of 26, with the right sign in 48 of 62 changes over 0.1 eV. Whether the flat cluster of six is the lower gave the observed wetting in 50 of 59 pairs, and wrongly said 'wets' in 9 and 'does not wet' in 0, while guessing that metals alone are wetted gets 50. No nitride, silica or passivated face was among these. A search of twice the effort from another seed, on 25 random pairs of this sort, ended over 0.1 eV lower for 8 of 129 structures and as much higher for 1 (by at most 1.2 eV, or 11% of that one's binding against free atoms). It found 6 forms that the first hadn't, and missed 3. With a denser mesh (and a metal one layer thicker) or a wider sheet, the binding per atom of 12 clusters of four against free atoms moved by at most 0.09 eV (2%). Heaped less flat moved by at most 0.11 eV (10% of its mean size), but for one case whose new search missed the lowest heap, by 2.0 eV.", "energies_eV": {"heaped less flat, for the whole cluster (positive if flat is lower)": {"r²SCAN+rVV10": 1.07, "RPBE": 0.87, "PBEsol": 1.04}, "binding per atom, against lone adatoms": {"r²SCAN+rVV10": 0.27, "RPBE": 0.16, "PBEsol": 0.27}, "binding of the last atom, against a lone adatom": {"r²SCAN+rVV10": 0.42, "RPBE": 0.25, "PBEsol": 0.41}, "energy per atom over the bulk metal": {"r²SCAN+rVV10": -0.06, "RPBE": -0.19, "PBEsol": -0.07}, "binding per atom, against free atoms": {"r²SCAN+rVV10": 4.19, "RPBE": 3.23, "PBEsol": 4.14}, "binding against two clusters, of 4 and 2 atoms": {"r²SCAN+rVV10": 0.5, "RPBE": 0.32, "PBEsol": 0.5}, "binding against two clusters, of 3 and 3 atoms": {"r²SCAN+rVV10": 0.62, "RPBE": 0.35, "PBEsol": 0.64}}, "agreement_on_the_sign": {"heaped less flat, for the whole cluster (positive if flat is lower)": "all 3 methods agree", "binding per atom, against lone adatoms": "all 3 methods agree"}, "structures_in_r²SCAN+rVV10": {"surface_cell_ang": [[10.95, -7.74], [7.3, 10.33]], "flat": {"shape": "planar", "raised_atoms": 0, "distances_between_neighbours_ang": [2.54, 2.54, 2.55, 2.55, 2.55, 2.55, 2.55, 3.0, 3.0], "each_atom's_nearest_in_the_slab_ang": ["W 2.49, W 2.59", "W 2.52, W 2.53, W 2.71", "W 2.43, W 2.62", "W 2.49, W 2.59", "W 2.52, W 2.53, W 2.71", "W 2.43, W 2.62"], "heights_over_the_clean_slab's_highest_atom_but_H_ang": [1.97, 1.91, 1.96, 1.97, 1.91, 1.96], "largest_move_of_a_slab_atom_but_H_ang": 0.1, "bader_charge_e": -1.26, "atoms'_Hirshfeld_moments_muB": [0.0, 0.0, 0.0, 0.0, 0.0, 0.0], "moment_of_the_cell_muB": 0.0, "work_function_eV": 4.61, "binding_within_the_cluster_lifted_off_and_frozen_eV": 9.88, "binding_of_that_frozen_cluster_to_the_slab_eV": 15.29, "distance_to_its_periodic_image_ang": 7.4, "atoms_from_its_middle_ang": ["Cu -0.43 1.20 0.02", "Cu -2.96 1.12 -0.04", "Cu -2.12 -1.28 0.02", "Cu 0.43 -1.20 0.02", "Cu 2.96 -1.12 -0.04", "Cu 2.12 1.28 0.01"], "nearest_slab_atoms_ang": ["W 1.38 0.01 -1.93", "W -1.39 -0.01 -1.93", "W 2.22 -2.65 -1.90", "W -2.23 2.65 -1.90", "W 4.16 0.06 -1.92", "W -4.17 -0.06 -1.92", "W -0.51 -2.65 -1.91", "W 0.51 2.65 -1.91", "W 3.23 2.63 -1.93", "W -3.24 -2.63 -1.93", "W 4.99 -2.56 -1.89", "W -4.99 2.56 -1.89"]}, "heaped": {"shape": "three-dimensional", "raised_atoms": 1, "distances_between_neighbours_ang": [2.32, 2.34, 2.48, 2.49, 2.52, 2.52, 2.55, 2.56, 2.57, 2.98], "each_atom's_nearest_in_the_slab_ang": ["W 2.46, W 2.61, W 2.75", "W 2.53, W 2.64, W 2.77", "W 3.57", "W 2.51, W 2.52", "W 2.56, W 2.57, W 2.77", "W 2.49, W 2.58, W 2.86"], "heights_over_the_clean_slab's_highest_atom_but_H_ang": [1.95, 2.02, 3.59, 1.94, 1.98, 1.96], "largest_move_of_a_slab_atom_but_H_ang": 0.1, "bader_charge_e": -1.02, "atoms'_Hirshfeld_moments_muB": [0.0, 0.0, 0.0, 0.0, 0.0, 0.0], "moment_of_the_cell_muB": 0.0, "work_function_eV": 4.55, "binding_within_the_cluster_lifted_off_and_frozen_eV": 10.94, "binding_of_that_frozen_cluster_to_the_slab_eV": 13.15, "distance_to_its_periodic_image_ang": 8.2, "atoms_from_its_middle_ang": ["Cu 0.11 3.03 -0.29", "Cu -1.56 0.56 -0.22", "Cu -0.03 -0.60 1.35", "Cu -1.03 -1.94 -0.30", "Cu 1.53 -1.75 -0.26", "Cu 0.99 0.71 -0.28"], "nearest_slab_atoms_ang": ["W -0.98 1.99 -2.23", "W 1.82 2.05 -2.20", "W -1.93 -3.25 -2.23", "W -0.06 -0.63 -2.23", "W 0.81 -3.26 -2.20", "W 2.71 -0.54 -2.19", "W 0.86 4.60 -2.23", "W -2.83 -0.66 -2.18", "W 3.55 -3.16 -2.18", "W -1.87 4.56 -2.20", "W -3.69 1.95 -2.19"]}}, "lone_adatom": {"binding_against_the_free_atom_eV": {"r²SCAN+rVV10": 3.93, "RPBE": 3.07, "PBEsol": 3.88}, "in_r²SCAN+rVV10": {"each_atom's_nearest_in_the_slab_ang": ["W 2.49, W 2.49, W 2.87"], "heights_over_the_clean_slab's_highest_atom_but_H_ang": [1.89], "largest_move_of_a_slab_atom_but_H_ang": 0.05, "bader_charge_e": -0.23, "atoms'_Hirshfeld_moments_muB": [0.0], "moment_of_the_cell_muB": 0.0, "work_function_eV": 4.82}}, "free_atom's_unpaired_electrons": {"r²SCAN+rVV10": 1.0, "RPBE": 1.0, "PBEsol": 1.0}, "bulk_metal_cohesive_energy_eV": {"r²SCAN+rVV10": 4.14, "RPBE": 3.04, "PBEsol": 4.08}, "clean_slab_in_r²SCAN+rVV10": {"work_function_eV": 4.98}, "other_runs": "Those of the lone adatom, the clean slab and the other references are in this pair's record of two atoms, and each smaller cluster's in its own.", "run_times": ["search for a cluster's structures on the learned potential PET-MAD-S v1.6.0 (102 atoms): 293 s on 8 vCPUs (AMD EPYC).", "search for a cluster's structures on the learned potential PET-OMat-S v1.0.0 (102 atoms): 323 s on 8 vCPUs (AMD EPYC).", "r²SCAN+rVV10 points of a first look at a cluster (first steps chosen on PET-MAD-S v1.6.0, corrected to them), in the DFT code, 10 runs (102 atoms): 151 to 226 s each on 8 vCPUs (AMD EPYC).", "r²SCAN+rVV10 points of a first look at a cluster (first steps chosen on PET-OMat-S v1.0.0, corrected to them), in the DFT code, 10 runs (102 atoms): 150 to 202 s each on 8 vCPUs (AMD EPYC).", "r²SCAN+rVV10 points that relax a cluster, with the search for lower states (first steps chosen on PET-MAD-S v1.6.0, corrected to them), in the DFT code, 2 runs (102 atoms): 448 to 455 s each on 32 vCPUs (AMD EPYC).", "r²SCAN+rVV10 points that relax a cluster, with the search for lower states (first steps chosen on PET-OMat-S v1.0.0, corrected to them), in the DFT code (102 atoms): 416 s on 32 vCPUs (AMD EPYC).", "RPBE points that relax a cluster, with the search for lower states (first steps chosen on PET-MAD-S v1.6.0, corrected to them), in the DFT code, 2 runs (102 atoms): 198 to 258 s each on 32 vCPUs (AMD EPYC).", "PBEsol points that relax a cluster, with the search for lower states (first steps chosen on PET-MAD-S v1.6.0, corrected to them), in the DFT code, 2 runs (102 atoms): 165 to 166 s each on 32 vCPUs (AMD EPYC).", "r²SCAN+rVV10 single points of a cluster lifted off its slab, with the search for lower states, in the DFT code, 2 runs (6 atoms): 55 to 60 s each on 8 vCPUs (AMD EPYC)."]}